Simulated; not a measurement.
{"property": "local vibrational modes of a defect", "host": "polar orthorhombic HfO₂", "formula": "HfO2", "defect": "C on a site of O", "symbol": "C_O", "charge": "+2", "space_group_of_the_host": "Pca2_1", "series": ["Local modes of an atom on a site of O in polar orthorhombic HfO₂", "Local modes of C_O in polar orthorhombic HfO₂, by charge", "Local modes of C_O(+2) across hosts"], "method": "Every value is calculated by DFT, and not measured, in the plane-wave PAW program VASP 6.6.1, and is in the meta-GGA r²SCAN unless it's under another method's name. The cell has 96 sites, on the lattice of r²SCAN in our DFT code, with one mean-value k-point, a cutoff of 500 eV and the PAW files C_GW_new, Hf_sv_GW and O_GW_new. Its charge has a uniform background, and its forces no correction for that. Each run began with a rough one in PBEsol, from neutral atoms, whose mismatch in charge can set off a BRMIX warning there. The form and spin that it starts from were the lowest at this charge in HSE06, in a search of many sites, shapes and spins in our DFT code, on an earlier build, in which this charge is stable for some Fermi levels. That leaves out states whose carrier spreads into the host's bands. Such a search misses a lower form in about 4% of cases. r²SCAN relaxed that start, and moved the light atom (C#1) by ±0.02 Å along three axes. The other force constants began as the perfect supercell's in r²SCAN, with guessed springs for new bonds. Those that a local mode needs were then calculated, by further moves along it, until at least 95% of it lay along calculated moves. That analysis is by our own code. To compare methods, the screened hybrid HSE06 and the GGAs PBEsol and RPBE were each set to relax the defect in that cell, and to move it there along the highest of those modes, up to three (only the highest of a degenerate set), allowing for a small change in their shape. All keep that one lattice. Each method's own would change its values. There is no dispersion term, spin–orbit coupling, temperature or zero-point expansion of the lattice.", "lab_check": "For modes of heavier atoms, r²SCAN passed a check against 45 measured lines in semiconductors, with none in an oxide. It found no mode for one. Its harmonic values of the rest were 2.0% off on average and 9% at worst, and its changes between defects in one host were 8% off, with the right sign in 269 of the 270 that were over 3%. HSE06 was about 2% off, and PBEsol and RPBE 3 to 4% too low. Over both H and heavier atoms, 45 isotope shifts were 4.6% off. Most of the measured lines were read in abstracts, reviews and tables, and no mode in a gap of the host's bands was among them.", "known_error": "In 95 defects in oxides, nitrides and other crystals with wide gaps, a cell of about twice this size changed local modes by 0.5% on average and 2.6% at most, but for one that relaxed otherwise. A 2×2×2 k-mesh changed those of about 120 defects by 0.2% on average and 3% at most. Harder PAW files at 950 eV changed 115 defects' modes by 0.5% on average and 7% at most. Moving every atom changed three defects' by at most 0.2%. A mode near a band's edge can count as local in one cell and not in another, and one can be missed if it's weakly localised, above all in a gap, or if it lies mostly on a displaced neighbour. Under 1,000 cm⁻¹ HSE06's values, which come from its forces, are now and then rough. ", "definitions": "A local mode here lies outside the perfect crystal's phonon bands (over 1% above their top, or in a gap and 2.5% clear of them), and has at least 30% of its kinetic energy on the light atoms and their neighbours. The defect's other atoms may have modes of their own, which are given apart, and only where they were calculated and lie over 2% above the bands. The point group is that of the atoms within about 3 Å of the defect, to 0.05 Å. Modes that it makes degenerate are given as one, at their mean, since the cell's shape and its k-points can split them, and can lower the point group too. Wavenumbers are harmonic unless they're called anharmonic, and are for each element's commonest isotope. Whether a mode shows in infrared absorption or Raman scattering isn't calculated. A light atom's force constants and own wavenumbers are with every other atom held, along its three principal axes, and aren't lines of a spectrum. Its quartiles are those of the wavenumbers among which its kinetic energy along that axis is shared once all atoms move. Inside the host's bands these are rough, since they rest mostly on the perfect crystal's force constants, and are no sharp lines. A small v is a vacancy.", "notes": ["In the search this charge was stable over less than 0.15 eV of Fermi levels in HSE06 and not stable in r²SCAN, so it may not occur in equilibrium."], "structure_in_r²SCAN": {"shape": "One C lies between the sites, with 2 O at 1.48 to 1.51 Å and 3 Hf at 2.17 to 2.81 Å. A 4-fold site of O is empty, 1.36 Å from the C.", "point_group": "C1", "atoms_Å": {"C#1": "0.000 0.000 0.000", "O#2": "0.861 1.206 0.066", "O#3": "-1.365 0.575 0.310", "Hf#4": "-1.188 -0.273 -1.796", "Hf#5": "1.897 -0.335 1.131", "Hf#6": "-0.808 2.494 1.024"}, "largest_force_left_eV/Å": 0.008}, "electrons_in_r²SCAN": {"net_spin_μB": 0, "least_gap_within_one_spin_at_the_k_point_eV": 2.43, "energies_of_other_net_spins_above_it_unrelaxed_eV": {"2 μB": 2.29}}, "top_of_the_host's_phonon_bands_in_r²SCAN": "786 cm⁻¹, from the force constants of a perfect cell of 144 sites. Those lack the long-range field of the longest longitudinal optical waves, which may lie higher, or in a gap. Without that field a gap among the optical bands can also close, and a mode in it then isn't listed.", "local_modes": [{"r²SCAN_wavenumber_cm⁻¹": 865, "degeneracy": 1, "lies": "10% above the host's phonon bands", "motion": "It mainly stretches O#2–C#1.", "shares_of_its_kinetic_energy": {"C#1": 0.59, "O#2": 0.32, "O#3": 0.04}, "moves_for_a_longest_of_1": {"C#1": "-0.44 -0.79 -0.43", "O#2": "0.20 0.60 -0.09", "O#3": "-0.04 0.21 0.07"}, "changes_of_bonds_with_those_moves": {"C#1–O#2": 1.51, "C#1–O#3": 0.12, "C#1–Hf#4": -0.72, "C#1–Hf#5": 0.48, "C#1–Hf#6": 0.74}, "isotopes_in_r²SCAN": [{"change": "¹³C in place of ¹²C at C#1", "wavenumber_cm⁻¹": 846, "shift_cm⁻¹": -19.2}, {"change": "¹⁸O in place of ¹⁶O at O#2", "wavenumber_cm⁻¹": 850, "shift_cm⁻¹": -14.8}], "by_method_cm⁻¹": {"r²SCAN": 865, "HSE06": 913, "PBEsol": 864, "RPBE": 852}, "methods'_range_as_%_of_their_mean": 7.0}, {"r²SCAN_wavenumber_cm⁻¹": 827, "degeneracy": 1, "lies": "5% above the host's phonon bands, but so near them that the longest longitudinal optical waves, which the cell lacks, may reach it", "motion": "C#1 moves to and fro between O#3 and Hf#5, lengthening one distance as it shortens the other: an asymmetric stretch.", "shares_of_its_kinetic_energy": {"C#1": 0.72, "O#3": 0.15}, "moves_for_a_longest_of_1": {"C#1": "0.82 -0.46 0.34", "O#2": "-0.09 0.09 0.02", "O#3": "-0.24 0.29 0.12"}, "changes_of_bonds_with_those_moves": {"C#1–O#3": 1.2, "C#1–Hf#4": 0.69, "C#1–Hf#5": -0.96, "C#1–Hf#6": 0.52}, "isotopes_in_r²SCAN": [{"change": "¹³C in place of ¹²C at C#1", "wavenumber_cm⁻¹": 805, "shift_cm⁻¹": -22.7}, {"change": "¹⁸O in place of ¹⁶O at O#3", "wavenumber_cm⁻¹": 821, "shift_cm⁻¹": -6.9}], "by_method_cm⁻¹": {"r²SCAN": 827, "HSE06": 867, "PBEsol": 834, "RPBE": 815}, "methods'_range_as_%_of_their_mean": 6.2}], "light_atoms_in_r²SCAN": [{"atom": "C#1", "neighbours_Å": {"O#2": 1.484, "O#3": 1.513, "Hf#4": 2.17, "Hf#5": 2.233, "Hf#6": 2.815}, "principal_axes": [{"axis": "0.84 -0.01 0.55", "force_constant_eV/Å²": 26.6, "own_wavenumber_cm⁻¹": 776, "quartiles_cm⁻¹": [830, 830, 830]}, {"axis": "0.13 -0.97 -0.21", "force_constant_eV/Å²": 22.0, "own_wavenumber_cm⁻¹": 707, "quartiles_cm⁻¹": [480, 830, 860]}, {"axis": "-0.53 -0.25 0.81", "force_constant_eV/Å²": 10.6, "own_wavenumber_cm⁻¹": 490, "quartiles_cm⁻¹": [310, 520, 570]}]}], "bonds_by_method_Å": {"mean from C#1 to O#2 and O#3": {"r²SCAN": 1.498, "HSE06": 1.481, "PBEsol": 1.484, "RPBE": 1.503}}, "host_crystal": {"primitive_cell_Å": ["0.0000 5.0301 0.0000", "0.0000 0.0000 5.0588", "5.2461 0.0000 0.0000"], "supercell_matrices": {"96 sites": [[0, 0, 2], [1, 2, 0], [-2, 0, 1]]}}, "run_times": ["r²SCAN relaxation, force constants and local modes, in VASP, in the small cell (96 atoms): 2,918 s on 16 vCPUs (AMD EPYC).", "HSE06 relaxation and displacements, in VASP, in the small cell (96 atoms): 6,306 s on 32 vCPUs (AMD EPYC).", "PBEsol relaxation and displacements, in VASP, in the small cell (96 atoms): 1,517 s on 16 vCPUs (AMD EPYC).", "RPBE relaxation and displacements, in VASP, in the small cell (96 atoms): 795 s on 16 vCPUs (Intel Xeon).", "r²SCAN single point at another spin, in VASP, in the small cell (96 atoms): 258 s on 32 vCPUs (Intel Xeon)."]}